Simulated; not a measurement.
{"formula": "Ti8NiAg3", "space_group": "P4/mmm", "property": "orbital make-up of the electronic states", "method": {"name": "r²SCAN, with Löwdin's projections of the states", "program": "our DFT code", "known_error": "In our tests on 61 crystals, our DFT code and VASP agreed within 0.05 eV on a centre and 1 point on a share nine times in ten, but another choice of orbitals often changes a share by 10 to 60% of itself, and typically moves a centre by 0.1 eV, or by 0.3 for an early metal's d and 0.7 for a metal's p."}, "notes": ["Our DFT code projects the states on free atoms' orbitals, made orthogonal by Löwdin's method, and our own script averages over energy, so counts and shares are approximate.", "A shell's centre is the mean energy of the middle 80% of its filled states, over all its element's atoms, and its marks are the means around their 10% and 90% points. Its count includes its share of the bonds, so a formally empty shell has one too.", "Energies are from the Fermi level, and states are counted down to −12 eV, or −17 for Ti 3d. A shell may have gaps between its marks, so its centre is a mean and needn't be a level. Weight in a distant band can pull a mark far out, and the centre too.", "Densities of states are of both spins, and are converged to about 5%, except beside narrow peaks and in dips. Those at the Fermi level are averaged over about 0.1 eV, so beside a steep edge they take in its tail.", "The rest of the states lies in shells that aren't named, such as most elements' outer s, or in no orbital, as between the atoms. Most metals' empty p shells aren't projected on, so their neighbours' counts and shares take in part of that weight."], "caution": "The crystal's structure or ground state is in some doubt; see the notes after the results.", "values": {"filled_shells": {"Ti 3d": {"electrons_per_atom": 2.9, "centre_eV": -1.43, "lower_mark_eV": -3.6, "upper_mark_eV": -0.5}, "Ni 3d": {"electrons_per_atom": 8.8, "centre_eV": -2.63, "lower_mark_eV": -3.5, "upper_mark_eV": -1.2}, "Ag 4d": {"electrons_per_atom": 9.7, "centre_eV": -5.41, "lower_mark_eV": -6.1, "upper_mark_eV": -4.3}}, "states_at_the_fermi_level_per_eV_per_atom": 0.55, "mean_states_per_eV_per_atom_in_ranges_from_the_fermi_level": {"−1.5 to 0 eV": 1.06, "−0.3 to 0 eV": 0.52, "0 to 0.3 eV": 0.71, "0 to 1.5 eV": 1.44}, "shares_at_the_fermi_level_percent": {"Ti 3d": 68, "Ni 3d": 7, "Ag 4d": 2, "the rest": 23}, "states_at_the_fermi_level_per_eV_per_atom_of_its_element": {"Ti 3d": 0.56, "Ni 3d": 0.47, "Ag 4d": 0.04}}, "structure": {"cell": {"a": 2.954, "c": 22.61}, "sites": [["Ti", "2g", 0, 0, 0.15], ["Ti", "2g", 0, 0, 0.3286], ["Ti", "2h", 0.5, 0.5, 0.0682], ["Ti", "2h", 0.5, 0.5, 0.4104], ["Ni", "1a", 0, 0, 0], ["Ag", "1b", 0, 0, 0.5], ["Ag", "2h", 0.5, 0.5, 0.2391]], "relaxed_in": "r²SCAN", "starting_structure": "a guess, made by putting other elements into another crystal's structure, and relaxing or resizing it with learned potentials"}, "ground_state": {"method": "r²SCAN", "program": "our DFT code", "energy_above_hull_meV_per_atom": 0, "magnetic_order": "antiferromagnetic", "kind_of_order_is_decided_in_this_method": false}, "notes_on_the_results": {"notes": ["Within 1.5 eV of the Fermi level the density of states, per eV and atom and averaged over about 0.1 eV, is highest (2.22) at +1.05 eV. Within 1.5 eV of the Fermi level it is lowest (0.51) at −0.20 eV.", "The remaining notes are on the crystal's structure and ground state.", "The magnetic order is undecided, since the lowest states are too close to rank with confidence. Only some starts reach its moments, and DFT often gives such a metal moments that the real one lacks, so this one's may not be real."]}, "run_times": {"this_property": ["Our DFT code, r²SCAN single point with density of states (24 atoms, 9×9×9 k-mesh, 16×16×16 k-mesh for the density of states, spin-polarised): 4.9 min on 16 vCPUs (AMD EPYC)."]}}